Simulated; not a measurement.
{"formula": "Hf2PTe", "space_group": "P6_3/mmc", "property": "Bader charges", "method": {"name": "r²SCAN, with Bader's analysis of the density", "program": "our DFT code", "known_error": "In our tests on over 100 crystals, our DFT code's and VASP's mean charges of an element differed by 0.01 e in the median, and by about 0.3 e at most, in perchlorates, where our DFT code's match a calculation with all the electrons."}, "notes": ["A Bader charge is not an oxidation state: in a salt it's usually smaller, and in an alloy it also counts how the atoms share the space.", "Our own script averages the atoms' charges, and gives any maximum of the density on a bond between two like atoms of a non-metal or metalloid to those atoms.", "Electrons between the atoms, as in an electride, count as an atom's unless the density has a maximum there.", "The values leave out spin–orbit coupling."], "values": {"mean_charges_e": {"Hf": 1.6, "P": -2.02, "Te": -1.18}, "mean_basin_volumes_Å3": {"Hf": 14.5, "P": 22.8, "Te": 31.8}}, "structure": {"cell": {"a": 3.871, "c": 12.869}, "sites": [["Hf", "4f", "1/3", "2/3", 0.5946], ["P", "2a", 0, 0, 0], ["Te", "2c", "1/3", "2/3", 0.25]], "relaxed_in": "r²SCAN", "starting_structure": "a guess, made by putting other elements into another crystal's structure, and relaxing or resizing it with learned potentials"}, "ground_state": {"method": "r²SCAN", "program": "our DFT code", "energy_above_hull_meV_per_atom": 18, "magnetic_order": "none"}, "run_times": {"this_property": ["Our DFT code, r²SCAN single point with Bader charges (8 atoms, 676 k-points): 16 s on 4 vCPUs (AMD EPYC)."]}}